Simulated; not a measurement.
{"material": "P2₁3 RuSi(110) on P-4m2 AlInP₂(112) [zincblende (110)]", "family": "junctions of semiconductors and insulators", "design": {"substrate": "AlInP2", "film": "RuSi", "fit": 1}, "method": "One abrupt interface between two stoichiometric slabs in vacuum, at 0 K, with the film strained to the substrate. Indices are on the axes of each space group's standard setting. Each crystal was relaxed beforehand in r²SCAN+rVV10 in VASP. The learned potential PET-MAD ranked its faces and endings, and with D3 chose the arrangement, and but for magnetic metals and some other magnets set the film's thinning and inner displacements and each slab's far face, which DFT holds as they are. r²SCAN+rVV10 in our DFT code (PAW, 480 eV, dipole correction) relaxed up to 6 Å on each side of the interface, and the same atoms of each slab alone, for up to three pairs of endings. The values are those of the pair with the highest work of separation less the cost of its two cuts, which is the potential's less what the bare slabs gain in DFT. Band edges are those of the unstrained bulk crystals in HSE06, plus any spin–orbit shift from r²SCAN in VASP, lined up by the atoms' potentials in each slab's middle, and followed to the interface along any field there.", "check_against_measurements": {"summary": "The valence offsets were compared with published measurements on 103 pairs, whatever face was measured, and the conduction offsets on 40, many of them derived from measured gaps. They were 0.91 and 0.93 eV off (root mean square). Half of the valence offsets were within 0.38 eV, but 19 missed by over 1 eV, and the worst by 3.9 eV. Sorted afterwards, those with a face that is said to be made neutral by a partly filled plane, or with a warning of a field, did no better than predicting no change, and those with a gap of over 6 eV were about 1.2 eV off. The work and the dipole are unchecked. About a fifth of the library was added after this comparison: most of its magnets, ordered alloys and semimetals, every crystal of over 24 atoms, and those with Pr, Nd or a noble gas.", "properties": {"valence offset": {"bar": "missed, with a mean error in a change of 0.92 eV, against a bar of 0.35 and 1.76 for predicting no change", "least_change_taken_as_resolved": "0.95 eV"}, "conduction offset": {"bar": "missed, with a mean error in a change of 0.70 eV, against a bar of 0.35 and 1.42 for predicting no change", "least_change_taken_as_resolved": "0.95 eV"}}}, "warnings": ["AlInP₂ is a small ordered cell, which stands for a crystal whose mixed atoms are usually disordered. Its gap and band edges may differ from a random one's by a few tenths of an eV.", "Nothing tests how far the two crystals would react in time, or whether this interface could be grown. Other faces, endings or oxygen contents can give very different values."], "caution": "Some of these results are doubtful; see the notes after them.", "substrate": {"formula": "AlInP2", "space_group": "P-4m2", "lattice_lengths_A": [4.0, 4.0, 5.688], "face": "(112)", "cells_in_the_ending": 1, "outer_planes_before_relaxing": "AlInP₂, AlInP₂ at 2.1 Å", "on_the_relaxed_bare_face": "each element's outermost atom lies at a depth of 0.0 Å for P, 0.7 Å for In and 0.7 Å for Al", "hse06_gap_eV": 2.19, "r2scan_rvv10_gap_without_spin_orbit_coupling_eV": 1.84, "spin_orbit_coupling_included": true, "bare_ionisation_energy_eV": 5.84, "bare_electron_affinity_eV": 3.65}, "film": {"formula": "RuSi", "space_group": "P2_13", "lattice_lengths_A": [4.701, 4.701, 4.701], "face": "(110)", "cells_in_the_ending": 1, "outer_planes_before_relaxing": "Si, RuSi at 0.6 Å, Ru₂ at 1.4 Å, RuSi at 2.2 Å", "on_the_relaxed_bare_face": "each element's outermost atom lies at a depth of 0.0 Å for Si and 0.5 Å for Ru", "note": "The lattice lengths are the unstrained crystal's, and the bare levels the strained film's.", "hse06_gap_eV": 0.7, "r2scan_rvv10_gap_without_spin_orbit_coupling_eV": 0.3, "spin_orbit_coupling_included": true, "bare_ionisation_energy_eV": 5.53, "bare_electron_affinity_eV": 4.83}, "fit": "3 cells of RuSi(110) on 2 of AlInP₂(112), with [1-11] along [11-1], in 90.7 Å² and 240 atoms; the film is strained by −1.5% and −1.8% in the plane and +1.5% along its normal", "values": {"valence_offset_eV": 0.73, "conduction_offset_eV": -0.76, "work_of_separation_J_per_m2": 1.86, "shortest_distance_across_A": 2.17, "interface_dipole_eV": 0.42, "alignment": "straddling (type I), with the lower conduction edge in RuSi and the higher valence edge in RuSi"}, "standard_errors": {}, "definitions": {"valence_offset_eV": "The film's valence edge less the substrate's.", "conduction_offset_eV": "The film's conduction edge less the substrate's.", "work_of_separation_J_per_m2": "The energy to part the interface into two relaxed slabs, with the film still strained.", "shortest_distance_across_A": "The shortest distance between an atom of the substrate and one of the film.", "interface_dipole_eV": "How far joining raises the film's levels against the substrate's, from where a common vacuum level puts them."}, "search": ["the learned potential PET-MAD, with D3's dispersion, relaxed 32 placings, and has a work of separation of 1.98 J/m² for this one", "AlInP₂ ends, before relaxing and in one cell of its face, in AlInP₂, AlInP₂ at 2.1 Å", "RuSi ends, before relaxing and in one cell of its face, in Si, RuSi at 0.6 Å, Ru₂ at 1.4 Å, RuSi at 2.2 Å", "AlInP₂'s indices are on its ordered cell's axes, and its (112) is the (110) face of its parent zincblende", "RuSi is chiral, and the search may have laid it in either hand"], "other_endings": [], "bonding": "shortest distance across 2.17 Å (Si–P, the film's atom first); contacts within 1.17 times their covalent radii and 0.7 Å of both atoms' shortest: Si–P 2.2 per nm² at 2.17–2.23 Å, Ru–P 6.6 per nm² at 2.31–2.60 Å, Ru–Al 3.3 per nm² at 2.52–2.75 Å, Si–Al 1.1 per nm² at 2.62 Å, Si–In 3.3 per nm² at 2.75–2.92 Å, Ru–In 2.2 per nm² at 2.75–2.89 Å", "structure": {"cell_A": [[0.0, 8.022, 0.0], [-11.313, 0.0, 0.0], [0.0, 0.0, 53.76]], "symbols": "P In Al P P In Al P P In Al P P In Al P P In Al P P In Al P P In Al P P In Al P P In Al P P In Al P P In Al P P In Al P P In Al P P In Al P P In Al P P In Al P P In Al P P In Al P Si Ru Si Ru Ru Ru Si Si Si Ru Si Ru Ru Ru Si Si Si Ru Si Ru Ru Ru Si Si Si Ru Si Ru Ru Ru Si Si Si Ru Si Ru Ru Ru Si Si Si Ru Si Ru Ru Ru Si Si Si Ru Si Ru Ru Ru Si Si Si Ru Si Ru Ru Ru Si Si Si Ru Si Ru Ru Ru Si Si Si Ru Si Ru Ru Ru Si Si Si Ru Si Ru Ru Ru Si Si Si Ru Si Ru Ru Ru Si Si Si Ru Si Ru Ru Ru Si Si Si Ru Si Ru Ru Ru Si Si Si Ru Si Ru Ru Ru Si Si Si Ru Si Ru Ru Ru Si Si Si Ru Si Ru Ru Ru Si Si Si Ru Si Ru Ru Ru Si Si Si Ru Si Ru Ru Ru Si Si Si Ru Si Ru Ru Ru Si Si Si Ru Si Ru Ru Ru Si Si", "substrate_atoms": 72, "positions_from_the_learned_potential_A": [[-1.48, 5.84, 6.61], [-6.05, 7.99, 7.29], [-0.42, 3.91, 7.33], [-1.68, 2.04, 6.77], [-4.26, 3.85, 8.81], [-2.83, 5.94, 8.78], [-2.84, 1.95, 8.83], [-4.23, 0.02, 9.0], [-1.43, 1.86, 10.78], [-5.68, 3.96, 10.93], [-5.67, 7.96, 10.92], [-1.46, 6.05, 10.95], [-4.24, 7.88, 12.81], [-2.83, 1.95, 12.9], [-2.83, 5.96, 12.9], [-4.24, 4.05, 12.99], [-1.41, 5.88, 14.81], [-5.66, 7.98, 14.9], [-5.66, 3.97, 14.9], [-1.41, 2.05, 14.99], [-4.24, 3.89, 16.82], [-2.83, 5.98, 16.91], [-2.83, 1.97, 16.91], [-4.24, 0.06, 17.0], [-1.39, 1.86, 18.77], [-5.67, 3.98, 18.97], [-5.66, 0.01, 18.87], [-1.44, 6.05, 19.08], [-4.31, 7.9, 20.81], [-3.0, 2.02, 20.69], [-2.9, 5.98, 21.02], [-4.32, 4.1, 21.17], [-1.55, 5.77, 22.96], [-6.22, 0.47, 22.41], [-5.06, 4.53, 23.53], [-1.45, 2.05, 22.66], [-7.13, 5.84, 6.61], [-0.39, 7.99, 7.29], [-6.08, 3.91, 7.33], [-7.33, 2.04, 6.77], [-9.92, 3.85, 8.81], [-8.49, 5.94, 8.78], [-8.5, 1.95, 8.83], [-9.89, 0.02, 9.0], [-7.09, 1.86, 10.78], [-0.03, 3.96, 10.93], [-0.02, 7.96, 10.92], [-7.11, 6.05, 10.95], [-9.9, 7.88, 12.81], [-8.48, 1.95, 12.9], [-8.48, 5.96, 12.9], [-9.9, 4.05, 12.99], [-7.07, 5.88, 14.81], [-0.0, 7.98, 14.9], [-0.0, 3.97, 14.9], [-7.07, 2.05, 14.99], [-9.9, 3.89, 16.82], [-8.48, 5.98, 16.91], [-8.48, 1.97, 16.91], [-9.9, 0.06, 17.0], [-7.1, 1.89, 18.84], [-11.31, 3.96, 18.9], [-11.3, 7.95, 18.93], [-7.04, 6.1, 18.95], [-9.9, 7.85, 20.85], [-8.35, 1.86, 21.16], [-8.49, 5.96, 20.81], [-9.76, 3.98, 20.89], [-6.96, 5.76, 22.63], [-0.12, 7.86, 22.89], [-11.25, 4.12, 22.69], [-8.96, 2.15, 23.99], [-10.64, 4.87, 47.15], [-0.86, 3.07, 46.63], [-9.93, 2.26, 46.52], [-0.22, 0.47, 45.89], [-1.08, 5.75, 45.74], [-10.12, 4.25, 44.91], [-10.16, 6.68, 45.16], [-0.38, 2.3, 44.39], [-1.28, 7.57, 43.93], [-2.69, 5.7, 43.33], [-0.46, 4.94, 43.33], [-9.65, 5.71, 42.52], [-10.58, 3.03, 42.42], [-0.72, 6.95, 41.63], [-8.27, 3.97, 41.64], [-2.25, 4.93, 41.07], [-10.74, 4.92, 40.55], [-0.79, 3.03, 39.97], [-9.88, 2.23, 39.97], [-7.77, 3.02, 39.16], [-1.17, 5.69, 39.08], [-10.15, 4.28, 38.26], [-10.16, 6.64, 38.27], [-0.37, 2.25, 37.69], [-8.85, 2.25, 37.17], [-2.67, 5.7, 36.6], [-0.45, 4.9, 36.6], [-9.66, 5.7, 35.79], [-10.59, 3.02, 35.7], [-0.72, 6.95, 34.89], [-8.27, 3.97, 34.89], [-2.25, 4.93, 34.32], [-10.74, 4.92, 33.8], [-0.79, 3.03, 33.23], [-9.88, 2.23, 33.22], [-7.77, 3.02, 32.42], [-1.17, 5.69, 32.33], [-10.15, 4.28, 31.52], [-10.16, 6.64, 31.52], [-0.37, 2.25, 30.95], [-8.85, 2.25, 30.43], [-2.67, 5.7, 29.86], [-0.45, 4.9, 29.85], [-9.65, 5.71, 29.07], [-10.59, 3.01, 28.97], [-0.75, 6.89, 28.11], [-8.27, 3.97, 28.19], [-2.28, 4.98, 27.53], [-10.8, 4.93, 27.14], [-0.84, 3.03, 26.61], [-9.88, 2.19, 26.61], [-7.75, 3.08, 25.72], [-1.14, 5.62, 25.44], [-10.13, 4.11, 24.9], [-10.12, 6.53, 25.08], [-0.23, 2.27, 24.5], [-6.87, 7.54, 47.15], [-8.4, 5.75, 46.63], [-6.16, 4.93, 46.52], [-7.76, 3.14, 45.89], [-8.63, 0.4, 45.74], [-6.35, 6.93, 44.91], [-6.39, 1.33, 45.16], [-7.92, 4.98, 44.39], [-8.82, 2.22, 43.93], [-10.24, 0.35, 43.33], [-8.01, 7.62, 43.33], [-5.88, 0.36, 42.52], [-6.81, 5.7, 42.42], [-8.26, 1.6, 41.63], [-4.5, 6.64, 41.64], [-9.8, 7.6, 41.07], [-6.96, 7.59, 40.55], [-8.33, 5.7, 39.97], [-6.11, 4.9, 39.97], [-4.0, 5.7, 39.16], [-8.71, 0.34, 39.08], [-6.38, 6.95, 38.26], [-6.39, 1.29, 38.27], [-7.91, 4.93, 37.69], [-5.08, 4.92, 37.17], [-10.21, 0.35, 36.6], [-8.0, 7.58, 36.6], [-5.88, 0.35, 35.79], [-6.82, 5.69, 35.7], [-8.26, 1.6, 34.89], [-4.5, 6.64, 34.89], [-9.8, 7.6, 34.32], [-6.96, 7.59, 33.8], [-8.33, 5.7, 33.23], [-6.11, 4.9, 33.22], [-4.0, 5.7, 32.42], [-8.71, 0.34, 32.33], [-6.38, 6.95, 31.52], [-6.39, 1.29, 31.52], [-7.91, 4.93, 30.95], [-5.08, 4.92, 30.43], [-10.21, 0.35, 29.86], [-8.0, 7.58, 29.85], [-5.87, 0.36, 29.07], [-6.8, 5.7, 28.97], [-8.24, 1.59, 28.2], [-4.48, 6.64, 28.15], [-9.82, 7.63, 27.57], [-6.92, 7.61, 27.06], [-8.3, 5.75, 26.54], [-6.07, 4.93, 26.39], [-4.01, 5.75, 25.61], [-8.65, 0.39, 25.58], [-6.31, 7.03, 24.67], [-6.35, 1.3, 25.07], [-8.05, 4.98, 24.33], [-3.1, 2.2, 47.15], [-4.63, 0.4, 46.63], [-2.39, 7.6, 46.52], [-3.99, 5.81, 45.89], [-4.86, 3.08, 45.74], [-2.58, 1.58, 44.91], [-2.62, 4.01, 45.16], [-4.15, 7.65, 44.39], [-5.05, 4.9, 43.93], [-6.47, 3.02, 43.33], [-4.24, 2.27, 43.33], [-2.11, 3.04, 42.52], [-3.04, 0.35, 42.42], [-4.49, 4.28, 41.63], [-0.73, 1.29, 41.64], [-6.02, 2.25, 41.07], [-3.19, 2.25, 40.55], [-4.56, 0.35, 39.97], [-2.34, 7.58, 39.97], [-0.23, 0.35, 39.16], [-4.94, 3.02, 39.08], [-2.61, 1.6, 38.26], [-2.62, 3.97, 38.27], [-4.14, 7.6, 37.69], [-1.31, 7.59, 37.17], [-6.44, 3.03, 36.6], [-4.22, 2.23, 36.6], [-2.11, 3.02, 35.79], [-3.05, 0.34, 35.7], [-4.49, 4.28, 34.89], [-0.73, 1.29, 34.89], [-6.02, 2.25, 34.32], [-3.19, 2.25, 33.8], [-4.56, 0.35, 33.23], [-2.34, 7.58, 33.22], [-0.23, 0.35, 32.42], [-4.94, 3.02, 32.33], [-2.61, 1.6, 31.52], [-2.62, 3.97, 31.52], [-4.14, 7.6, 30.95], [-1.31, 7.59, 30.43], [-6.44, 3.03, 29.86], [-4.22, 2.23, 29.85], [-2.12, 3.05, 29.1], [-3.03, 0.35, 28.97], [-4.48, 4.28, 28.14], [-0.75, 1.25, 28.22], [-6.01, 2.3, 27.59], [-3.17, 2.24, 27.11], [-4.54, 0.39, 26.54], [-2.31, 7.53, 26.29], [-0.17, 0.33, 25.69], [-4.88, 3.03, 25.57], [-2.59, 1.54, 24.75], [-2.67, 3.88, 25.02], [-4.04, 7.72, 24.3]], "relaxed_positions_A": [[-1.48, 5.84, 6.61], [-6.05, 7.99, 7.29], [-0.42, 3.91, 7.33], [-1.68, 2.04, 6.77], [-4.26, 3.85, 8.81], [-2.83, 5.94, 8.78], [-2.84, 1.95, 8.83], [-4.23, 0.02, 9.0], [-1.43, 1.86, 10.78], [-5.68, 3.96, 10.93], [-5.67, 7.96, 10.92], [-1.46, 6.05, 10.95], [-4.24, 7.88, 12.81], [-2.83, 1.95, 12.9], [-2.83, 5.96, 12.9], [-4.24, 4.05, 12.99], [-1.41, 5.88, 14.81], [-5.66, 7.98, 14.9], [-5.66, 3.97, 14.9], [-1.41, 2.05, 14.99], [-4.24, 3.89, 16.82], [-2.83, 5.98, 16.91], [-2.83, 1.97, 16.91], [-4.24, 0.06, 17.0], [-1.38, 1.86, 18.78], [-5.68, 3.96, 18.95], [-5.68, -0.01, 18.85], [-1.43, 6.06, 19.07], [-4.32, 7.86, 20.79], [-3.03, 1.99, 20.67], [-2.88, 5.94, 20.99], [-4.32, 4.08, 21.14], [-1.55, 5.82, 22.96], [-6.18, 0.5, 22.41], [-5.05, 4.44, 23.49], [-1.49, 2.07, 22.67], [-7.13, 5.84, 6.61], [-0.39, 7.99, 7.29], [-6.08, 3.91, 7.33], [-7.33, 2.04, 6.77], [-9.92, 3.85, 8.81], [-8.49, 5.94, 8.78], [-8.5, 1.95, 8.83], [-9.89, 0.02, 9.0], [-7.09, 1.86, 10.78], [-0.03, 3.96, 10.93], [-0.02, 7.96, 10.92], [-7.11, 6.05, 10.95], [-9.9, 7.88, 12.81], [-8.48, 1.95, 12.9], [-8.48, 5.96, 12.9], [-9.9, 4.05, 12.99], [-7.07, 5.88, 14.81], [0.0, 7.98, 14.9], [0.0, 3.97, 14.9], [-7.07, 2.05, 14.99], [-9.9, 3.89, 16.82], [-8.48, 5.98, 16.91], [-8.48, 1.97, 16.91], [-9.9, 0.06, 17.0], [-7.11, 1.88, 18.84], [-11.3, 3.97, 18.91], [-11.29, 7.95, 18.95], [-7.05, 6.08, 18.97], [-9.87, 7.87, 20.87], [-8.32, 1.88, 21.17], [-8.47, 5.96, 20.85], [-9.75, 3.99, 20.91], [-6.9, 5.77, 22.71], [-0.14, 7.91, 22.87], [-11.25, 4.18, 22.7], [-8.97, 2.12, 24.03], [-10.64, 4.9, 47.21], [-0.86, 3.1, 46.69], [-9.93, 2.28, 46.58], [-0.22, 0.49, 45.95], [-1.09, 5.78, 45.8], [-10.12, 4.28, 44.97], [-10.16, 6.71, 45.22], [-0.38, 2.33, 44.45], [-1.28, 7.6, 43.99], [-2.7, 5.72, 43.39], [-0.46, 4.97, 43.39], [-9.65, 5.74, 42.58], [-10.58, 3.05, 42.48], [-0.72, 6.98, 41.69], [-8.27, 3.99, 41.7], [-2.25, 4.96, 41.12], [-10.74, 4.95, 40.61], [-0.79, 3.05, 40.03], [-9.88, 2.26, 40.03], [-7.77, 3.05, 39.22], [-1.17, 5.72, 39.14], [-10.15, 4.31, 38.32], [-10.16, 6.67, 38.33], [-0.37, 2.28, 37.75], [-8.85, 2.27, 37.23], [-2.67, 5.73, 36.66], [-0.45, 4.93, 36.65], [-9.66, 5.73, 35.85], [-10.59, 3.04, 35.76], [-0.72, 6.98, 34.95], [-8.27, 3.99, 34.95], [-2.25, 4.96, 34.38], [-10.74, 4.95, 33.86], [-0.79, 3.05, 33.29], [-9.88, 2.26, 33.28], [-7.77, 3.05, 32.48], [-1.17, 5.72, 32.39], [-10.15, 4.31, 31.58], [-10.16, 6.67, 31.58], [-0.37, 2.28, 31.01], [-8.85, 2.27, 30.49], [-2.67, 5.73, 29.92], [-0.45, 4.93, 29.91], [-9.66, 5.73, 29.12], [-10.59, 3.05, 29.04], [-0.75, 6.95, 28.19], [-8.26, 4.0, 28.25], [-2.29, 4.99, 27.59], [-10.8, 4.96, 27.17], [-0.82, 3.05, 26.65], [-9.9, 2.2, 26.63], [-7.78, 3.08, 25.77], [-1.16, 5.66, 25.53], [-10.14, 4.18, 24.95], [-10.09, 6.6, 25.02], [-0.25, 2.31, 24.51], [-6.87, 7.57, 47.21], [-8.4, 5.77, 46.69], [-6.16, 4.96, 46.58], [-7.76, 3.17, 45.95], [-8.63, 0.43, 45.8], [-6.35, 6.95, 44.97], [-6.39, 1.36, 45.22], [-7.92, 5.0, 44.45], [-8.82, 2.25, 43.99], [-10.24, 0.38, 43.39], [-8.01, 7.65, 43.39], [-5.88, 0.39, 42.58], [-6.81, 5.73, 42.48], [-8.27, 1.63, 41.69], [-4.5, 6.67, 41.7], [-9.8, 7.63, 41.12], [-6.97, 7.62, 40.61], [-8.33, 5.73, 40.03], [-6.11, 4.93, 40.03], [-4.0, 5.73, 39.22], [-8.71, 0.37, 39.14], [-6.38, 6.98, 38.32], [-6.39, 1.32, 38.33], [-7.91, 4.96, 37.75], [-5.08, 4.95, 37.23], [-10.21, 0.38, 36.66], [-8.0, 7.6, 36.65], [-5.89, 0.38, 35.85], [-6.82, 5.72, 35.76], [-8.27, 1.63, 34.95], [-4.5, 6.67, 34.95], [-9.8, 7.63, 34.38], [-6.97, 7.62, 33.86], [-8.33, 5.73, 33.29], [-6.11, 4.93, 33.28], [-4.0, 5.73, 32.48], [-8.71, 0.37, 32.39], [-6.38, 6.98, 31.58], [-6.39, 1.32, 31.58], [-7.91, 4.96, 31.01], [-5.08, 4.95, 30.49], [-10.21, 0.38, 29.92], [-8.0, 7.6, 29.91], [-5.88, 0.38, 29.12], [-6.81, 5.73, 29.04], [-8.26, 1.64, 28.26], [-4.47, 6.66, 28.2], [-9.82, 7.64, 27.62], [-6.91, 7.63, 27.12], [-8.31, 5.74, 26.6], [-6.08, 4.96, 26.44], [-4.03, 5.76, 25.68], [-8.64, 0.41, 25.68], [-6.31, 7.1, 24.76], [-6.32, 1.36, 25.01], [-8.05, 4.98, 24.37], [-3.1, 2.22, 47.21], [-4.63, 0.43, 46.69], [-2.39, 7.63, 46.58], [-3.99, 5.84, 45.95], [-4.86, 3.1, 45.8], [-2.58, 1.61, 44.97], [-2.62, 4.03, 45.22], [-4.15, 7.68, 44.45], [-5.05, 4.92, 43.99], [-6.47, 3.05, 43.39], [-4.24, 2.3, 43.39], [-2.11, 3.07, 42.58], [-3.04, 0.38, 42.48], [-4.49, 4.31, 41.69], [-0.73, 1.32, 41.7], [-6.03, 2.28, 41.12], [-3.19, 2.27, 40.61], [-4.56, 0.38, 40.03], [-2.34, 7.6, 40.03], [-0.23, 0.38, 39.22], [-4.94, 3.04, 39.14], [-2.61, 1.63, 38.32], [-2.62, 3.99, 38.33], [-4.14, 7.63, 37.75], [-1.31, 7.62, 37.23], [-6.44, 3.05, 36.66], [-4.23, 2.26, 36.65], [-2.11, 3.05, 35.85], [-3.05, 0.37, 35.76], [-4.49, 4.31, 34.95], [-0.73, 1.32, 34.95], [-6.03, 2.28, 34.38], [-3.19, 2.27, 33.86], [-4.56, 0.38, 33.29], [-2.34, 7.6, 33.28], [-0.23, 0.38, 32.48], [-4.94, 3.04, 32.39], [-2.61, 1.63, 31.58], [-2.62, 3.99, 31.58], [-4.14, 7.63, 31.01], [-1.31, 7.62, 30.49], [-6.44, 3.05, 29.92], [-4.23, 2.26, 29.91], [-2.13, 3.06, 29.14], [-3.04, 0.37, 29.04], [-4.5, 4.31, 28.23], [-0.75, 1.29, 28.26], [-6.02, 2.31, 27.63], [-3.19, 2.29, 27.15], [-4.53, 0.4, 26.6], [-2.31, 7.56, 26.37], [-0.17, 0.35, 25.73], [-4.9, 3.06, 25.62], [-2.58, 1.56, 24.8], [-2.69, 3.91, 25.08], [-4.02, 7.71, 24.34]], "largest_force_eV_per_A": 0.057}, "notes_on_the_results": {"warnings": ["Alone, the slab of RuSi has states deep in its gap, as a face that isn't fully reconstructed does. Its bare levels, the dipole and the work may therefore be far from a real surface's, and so may the line-up where the crystals hardly bond.", "The joined cell has next to no gap in r²SCAN, so the offsets depend on how the states there are filled.", "The joined cell has rearranged, moving an atom of P in AlInP₂ by 2.1 Å, and another search could end elsewhere.", "The crystals have begun to react or mix, and the values include that. These atoms have lost at least half of their shortest bonds to their own crystal, and are bonded to the other: 1 P of AlInP₂ (from In to Ru)."]}, "run_times": ["structure search with the learned potential PET-MAD and D3 (240 atoms): 738 s on 16 vCPUs (AMD EPYC).", "r²SCAN+rVV10 potentials and edges of a bulk crystal in our DFT code, 2 runs (4 to 8 atoms): 5 to 6 s each on 16 vCPUs (AMD EPYC).", "HSE06 band edges of a bulk crystal in our DFT code, 2 runs (4 to 8 atoms): 7 to 9 s each on 16 vCPUs (AMD EPYC).", "r²SCAN+rVV10 relaxation of a slab in our DFT code, 3 runs (72 to 240 atoms): 61 to 1,406 s each on 16 vCPUs (AMD EPYC, Intel Xeon).", "r²SCAN+rVV10 single point of a slab in our DFT code, 3 runs (72 to 240 atoms): 23 to 479 s each on 16 vCPUs (AMD EPYC, Intel Xeon)."]}